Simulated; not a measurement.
{"formula": "RaRuCl6", "space_group": "C2/c", "property": "effective masses", "method": {"name": "r²SCAN+rVV10 without spin–orbit coupling or phonons, as the bare bands' conductivity masses, averaged over each edge's carriers at 300 K", "program": "The DFT code and BoltzTraP2 26.3.1"}, "notes": ["A carrier's mass is the harmonic mean over directions.", "The distance to the next band is the least at one k-point, among the states within 0.1 eV of the edge.", "Spin–orbit coupling on its heavy atoms can change the masses markedly.", "The moments are held in their order, which a real crystal may have lost at 300 K. Another order, even of nearly the same energy, can halve or double a heavy mass.", "Values are capped at 50 mₑ. A heavier mass is only rough, and the interpolation's noise can make it far too light.", "The remaining notes are on the crystal's structure and ground state.", "Nearly all the compounds of Ra from which the hull is built are copies of like elements' compounds, so a missing competing phase is likelier than usual.", "Without a U, the gap in r²SCAN+rVV10 of a compound with moments on an open d shell can be several times too narrow.", "The magnetic orders were compared without spin–orbit coupling, which is strong on Ru, and can change which is lowest.", "r²SCAN+rVV10 can choose the wrong magnetic order, or give one to a crystal that really has none."], "caution": "Some of these results are doubtful; see the notes after them.", "structure": {"cell": {"a": 9.621, "b": 8.656, "c": 10.746, "beta": 92.88}, "sites": [["Ra", "4e", 0, 0.5166, 0.25], ["Ru", "4c", 0.25, 0.25, 0], ["Cl", "8f", 0.0243, 0.1869, 0.9415], ["Cl", "8f", 0.1927, 0.4853, 0.5071], ["Cl", "8f", 0.2015, 0.2162, 0.212]], "relaxed_in": "r²SCAN+rVV10", "starting_structure": "a guess, made by putting other elements into another crystal's structure, with its cell estimated from like compounds, by learned potentials and a fit to DFT's volumes"}, "values": {"electron_mass_mₑ": 39, "electron_masses_by_direction_mₑ": {"normal to the bc plane": 34, "along b": 39, "along c": 46}, "electron_density_of_states_mass_mₑ": 19, "effective_density_of_conduction_states_at_300_K_per_cm3": 2.1e+21, "distance_to_the_next_conduction_band_of_its_spin_eV": 0.0, "hole_mass_mₑ": 4.9, "hole_masses_by_direction_mₑ": {"along c": 2.5, "along b": 4.8, "normal to the bc plane": "over 50"}, "hole_density_of_states_mass_mₑ": 5.9, "effective_density_of_valence_states_at_300_K_per_cm3": 3.6e+20, "distance_to_the_next_valence_band_of_its_spin_eV": 0.02}, "ground_state": {"method": "r²SCAN+rVV10", "program": "dft", "energy_above_hull_meV_per_atom": 0, "magnetic_order": "antiferromagnetic"}, "notes_on_the_results": {"notes": ["Holes: 2.49 mₑ along c, 4.82 along b and over 670 normal to the bc plane, with a harmonic mean of 4.92. Their density-of-states mass, with all bands and valleys, is 5.90 mₑ. At the edge's own wavevector, the next band of its spin lies 0.28 eV lower. Among the states within 0.1 eV of the edge, that vertical distance falls to about 0.02 eV.", "The gap of these bands, 0.57 eV, is well under HSE06's, 1.95, so their edges may be other states than the real ones, or have other shapes.", "The magnetic cell is twice as large as the crystal's primitive cell. That folds the bands, so the next band can be the same one, brought from another wavevector."], "on_the_method": {"known_error": "We have no test on magnets or on bands as narrow as its electrons' and holes', whose masses depend strongly on the functional, and whose real carriers often hop as small polarons."}}, "run_times": {"this_property": ["r²SCAN+rVV10 single point with band energies, 8 runs (32 atoms, 48 k-points, spin-polarised): from 66 s (bands at 1 k-point) to 6.4 min (bands at 179 k-points) on 16 vCPUs, summing to 35 min.", "BoltzTraP2, band interpolation and Boltzmann transport (32 atoms, 12 bands, 350 irreducible k-points): 6 s on 4 vCPUs (AMD EPYC).", "Together these used 9.4 vCPU-hours."]}}